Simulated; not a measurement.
{"reaction": "Ga(C2H5)3 + HBr → Ga(C2H5)2Br + C2H6", "what": "Protolysis in the gas: the Br of HBr takes the place of C2H5 on Ga, and that leaves with its H.", "about": "One reaction of two uncharged molecules in the gas. The first is a precursor for atomic layer or chemical vapour deposition, a fragment of one or the product of its earlier exchanges, and the other a co-reactant, etchant, by-product or radical that it may meet. Such reactions run where doses overlap, and are only analogues of those on a surface. The reaction was listed by rule, so the same pair may react faster in another way, and its molecules may never have been made. Each is taken as a monomer, though some, such as BH3 and many of Al's, dimerise. Formulas show which atoms are joined, and no multiple bonds.", "method": {"program": "PySCF 2.15.1, in Gaussian basis sets with density fitting. Elements beyond Kr have scalar-relativistic core potentials, and lighter ones no relativity.", "search": "The learned potential OrbMol-v2 searched each molecule's shapes, conformers and spins. It sought the path from random guesses with the bonds half made, and by drawing the free molecules together, and followed each saddle down on both sides. Isomers of one complex are taken to interconvert freely.", "structures": "The lowest few forms of each molecule and the lowest path's saddles were relaxed in ωB97X-D3(BJ), in def2-TZVP with def2-SVP on C and H. So were that path's intermediates, and the reactants' complex and the deepest one where the potential binds them by over 34 kJ/mol, in one whole spin. That functional also gave the harmonic vibrations (by finite differences), the dipoles, the Mayer bond orders and the Hirshfeld charges, whose free atoms are spherical, spin-restricted Hartree–Fock ones.", "energies": "Single points on those structures in def2-TZVPD, with no counterpoise correction. ωB97M-V is the main method, and each molecule has the spin that is lowest in it. Open shells are unrestricted, and so is a singlet saddle, pair's complex or molecule with a partly filled d shell, where ωB97X-D3(BJ) finds that lower. Those states were tested for stability only in that functional, from which the others start. The d⁰ molecules of Cr, Ru and Os were tested too, unless a doubt says otherwise, but are taken as open shells only where all four functionals prefer that by 8 kJ/mol or more, since exact exchange favours it. Other singlet molecules are restricted and untested. r²SCAN has no exact exchange, and usually puts barriers too low. Spin–orbit coupling is left out, but for the levels of free O, OH and halogen atoms, which are from separate first-order PBE0 runs in our DFT code.", "CCSD(T)": "On restricted Hartree–Fock orbitals with a frozen core, in def2-TZVPP, plus MP2's change on going to def2-QZVPP. It isn't extrapolated to a complete basis. Transition metals' outer s and p shells, and the d shells of Ga to Br and In to I, are correlated in these valence bases with no counterpoise correction, which overbinds their saddles and complexes (by up to 26 kJ/mol, or 39%, in a few tests in MP2).", "thermal_terms": "Ideal gases at 1 bar, of rigid rotors with unscaled harmonic vibrations, each in one conformer. The entropy of modes under about 100 cm⁻¹ is damped by Grimme's formula. All the methods share these terms.", "rates": "Transition-state theory from the free reactants over each saddle, with Eckart's tunnelling. That is in series with their meeting, as hard spheres 5 Å across, and with the products' parting, by detailed balance with such a meeting (or for a single product, with its falling apart at kT/h). They're forward rates, in the limit of high pressure, with any complex in a steady state. An error of 10 kJ/mol changes one eightfold at 300 °C. The shared entropies' error can be tenfold too, and isn't in the spread."}, "known_errors": ["Against measurements on small molecules, ωB97M-V missed three of our five marks. Its reaction enthalpies are off by 7 kJ/mol on average (8%) in 27 cases with no transition metal, which passed, and by 20 (24%) in 14 with one, which missed. Its 16 rates of abstraction are off threefold on average, which passed. Its 12 other rates are off twentyfold, and their changes between like cases by 106%, which missed. The worst are its only two of transition metals: Ti(NMe2)4 with NH3 is ten million times too slow, for no known reason, and Fe(CO)4 with H2, which changes spin, 20,000 times too fast. Its 20 activation energies are off by 7 kJ/mol (42%), which missed. In that order CCSD(T), which lacks that Ti case, is off by 6%, 16%, elevenfold, eightfold and 21%. Four more cases have no calculated rate. Nearly all the rates are of silanes and germanes, and none is of Mo, W, Ru, Rh or Ir, nor of an exchange between centres, a silylation, an addition to an oxo or a transfer of O.", "In 47 random cases with a rate, most of them small, a separate search from other random starts gave one over ten times higher in 1 (2%), by 300,000 times, and over ten times lower in 2.", "DFT refines only the potential's lowest saddle for a stage, unless that fails. "], "molecules": {"Ga(C2H5)3": {"spin": "singlet", "reacting_bonds": ["Ga–C 1.98 Å, order 1.01"], "charges_e": ["Ga +0.50"], "dipole_D": 0.0, "symmetry_number": 3}, "HBr": {"spin": "singlet", "reacting_bonds": ["H–Br 1.42 Å, order 0.99"], "dipole_D": 0.95, "symmetry_number": 1}, "Ga(C2H5)2Br": {"spin": "singlet", "reacting_bonds": ["Ga–Br 2.31 Å, order 1.02"], "charges_e": ["Ga +0.49"], "dipole_D": 2.95, "symmetry_number": 2}, "C2H6": {"spin": "singlet", "reacting_bonds": ["H–C 1.10 Å, order 0.98"], "dipole_D": 0.0, "symmetry_number": 6}}, "reaction_enthalpy_at_298_K_kJ_mol": {"ωB97M-V": -169.4, "PW6B95-D3(BJ)": -177.5, "PBE0-D3(BJ)": -172.4, "r²SCAN-D4": -174.4, "CCSD(T)": -165.7, "range": "11.8 kJ/mol, 7% of their mean size", "signs": "agree"}, "of_which_zero_point_kJ_mol": 15.1, "reaction_entropy_at_298_K_J_mol_K": 1.7, "ωB97M-V_reaction_free_energy_at_1_bar_kJ_mol": {"100 °C": -170.4, "200 °C": -170.9, "300 °C": -171.3, "400 °C": -171.5}, "paths": [{"whole_spin": "singlet", "tries": 208, "path": "The lowest found. A lower one may exist.", "stages": [{"saddle_between": "the reactants' complex and the products' complex, by descents on the potential, whose saddle is like this one", "imaginary_mode_cm-1": "649i", "enthalpy_over_the_free_reactants_at_298_K_kJ_mol": {"ωB97M-V": 5.2, "PW6B95-D3(BJ)": 0.4, "PBE0-D3(BJ)": -10.3, "r²SCAN-D4": -16.0, "range": "21.2 kJ/mol, of values near zero", "signs": "differ"}, "of_which_zero_point_kJ_mol": 3.4, "entropy_at_298_K_J_mol_K": -148.0, "parting": ["Ga–C 2.08 Å, order 0.76", "H–Br 1.57 Å, order 0.65"], "forming": ["Ga–Br 2.76 Å, order 0.31", "H–C 1.65 Å, order 0.19"], "charge_on_the_first_reactants_atoms_e": 0.03, "structure_Å": "Ga 0.00 0.00 0.00; C 0.51 -2.00 0.25; H -0.23 -2.76 0.56; H 0.58 -2.17 -0.84; C 1.87 -2.24 0.92; H 1.82 -2.04 2.00; H 2.22 -3.28 0.80; H 2.64 -1.58 0.51; C -1.66 0.28 -1.02; H -1.38 0.47 -2.07; H -2.13 1.21 -0.66; C -2.64 -0.89 -0.93; H -3.57 -0.71 -1.50; H -2.95 -1.08 0.12; H -2.20 -1.83 -1.31; C 1.48 1.25 0.32; H 2.18 1.19 -0.54; H 2.05 0.89 1.20; C 1.00 2.69 0.53; H 0.45 3.06 -0.34; H 0.32 2.76 1.40; H 1.84 3.38 0.71; Br -0.99 -0.34 2.55; H -0.35 -1.26 1.45"}]}], "rates": {"°C": [100, 200, 300, 400], "log10_rate_constant_cm3_per_molecule_and_s": {"ωB97M-V": [-14.8, -14.5, -14.3, -14.1], "PW6B95-D3(BJ)": [-14.1, -14.0, -13.8, -13.7], "PBE0-D3(BJ)": [-12.7, -12.8, -12.9, -12.9], "r²SCAN-D4": [-11.9, -12.2, -12.4, -12.5], "range": [2.9, 2.3, 1.9, 1.6]}, "ωB97M-V_log10_chance_per_collision": [-5.3, -5.0, -4.8, -4.7], "ωB97M-V_limited_at_300_°C_by": "a saddle", "ωB97M-V_tunnelling_factor_at_the_highest_saddle": [1.3, 1.2, 1.1, 1.1]}, "run_times": ["search over shapes, conformers and spins, with the learned potential OrbMol-v2, 4 runs (2 to 22 atoms): 12 to 60 s each on 4 vCPUs (AMD EPYC, Intel Xeon).", "ωB97X-D3(BJ) relaxations and vibrations, and single points in four functionals, in PySCF, 2 runs (16 to 22 atoms): 920 to 1,272 s each on 8 vCPUs (AMD EPYC).", "ωB97X-D3(BJ) relaxations and vibrations, and single points in four functionals, in PySCF, 2 runs (2 to 8 atoms): 10 to 34 s each on 4 vCPUs (AMD EPYC).", "search for a reaction's path, with the learned potential OrbMol-v2, 2 runs (24 atoms): 999 to 1,078 s each on 16 vCPUs (AMD EPYC).", "ωB97X-D3(BJ) saddle search and vibrations, and single points in four functionals, in PySCF (24 atoms): 3,120 s on 8 vCPUs (AMD EPYC).", "CCSD(T) in a triple-zeta basis, and MP2 in that and a quadruple-zeta one, in PySCF, 2 runs (16 to 22 atoms): 3,435 to 4,328 s each on 32 vCPUs (AMD EPYC, Intel Xeon).", "CCSD(T) in a triple-zeta basis, and MP2 in that and a quadruple-zeta one, in PySCF, 2 runs (2 to 8 atoms): 6 to 32 s each on 4 vCPUs (AMD EPYC, Intel Xeon)."]}